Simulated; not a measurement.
{"title": "Cr dissolved in V₂AlC", "series": ["Cr in conducting carbides, between the sites", "Cr in conducting carbides, on a metal's site", "Guests in V₂AlC, between the sites", "Guests in V₂AlC, on the Al site", "Guests in V₂AlC, on the V site"], "method": "Plane-wave PAW DFT in our DFT code, in a neutral periodic cell of the ideal crystal, of fixed size, at 0 K, with no zero-point energy or spin–orbit coupling. The learned potential PET-OMat-S 1.0 proposed starting structures, and gives none of the values. r²SCAN relaxed them with quicker settings: a 2×2×2 k-mesh, a smearing of 0.2 eV, coarser grids, larger cores for a host's late metals, and plane waves that fade out around 390 eV. r²SCAN's energies are single points at those structures, on a 6×6×5 mesh (interpolated from a coarser one) with that cutoff at 510 eV and a search for lower electronic and magnetic states, and are extrapolated from a smearing of 0.1 eV to none. PBEsol, RPBE and optB86b-vdW gave single points on the coarse mesh, with spin only where r²SCAN has moments and with those structures stretched to each one's own lattice, and take r²SCAN's correction for the mesh.", "definitions": "A solution energy is that of putting one guest atom in the crystal, and is positive where that costs energy. The guest comes from body-centred cubic Cr, begun antiferromagnetic, whose atoms' moments, in μB, are 2.5 in r²SCAN, 0.0 in PBEsol, 1.4 in RPBE and 0.8 in optB86b-vdW. A removed host atom joins its own pure element (body-centred cubic V; face-centred cubic Al; diamond), so energies for different sites aren't for one equilibrium. A relaxation volume is by how much the defect would swell the crystal at a fixed shape (which the bulk modulus also assumes), from the cell's pressure. The strain energy is roughly what that swelling would take off the solution energy, and hasn't been taken off.", "known_errors": "These solution energies haven't been checked against measurements. In tests, a final mesh 1.6 times as dense moved 9 solution energies by 0.03 eV on average (0.9% of their size, and 0.06 eV at most). Cells of twice the size moved 15 solution energies by 0.05 eV on average (1.4% of their size, and 0.19 eV at most). VASP in our DFT code's place moved 9 solution energies by 0.01 eV on average (0.3% of their size, and 0.03 eV at most).", "host": {"name": "V₂AlC", "structure": "layered MAX phase", "space_group": "P6_3/mmc (194)", "r²SCAN lattice constants, Å": [2.886, 2.886, 13.119], "r²SCAN bulk modulus, GPa": 185, "supercell": "128 sites, at least 11.54 Å from their images", "formation energy, eV per atom": {"r²SCAN": -0.62, "PBEsol": -0.58, "RPBE": -0.56, "optB86b-vdW": -0.57}}, "sites": {"on the V site": {"solution energy, eV": {"against pure V": {"r²SCAN": 1.0, "PBEsol": 0.72, "RPBE": 0.75, "optB86b-vdW": 0.73}}, "agreement": "r²SCAN, PBEsol, RPBE and optB86b-vdW put it from 0.72 to 1.00 eV, a spread of 28% of r²SCAN's value.", "in r²SCAN": {"guest's nearest atoms' distances, Å": {"C": [2.0, 2.01, 2.01]}, "guest's moment, μB": 1.69, "relaxation volume, Å³": -0.5, "guest's moment in the other methods, μB": {"PBEsol": 0.0, "RPBE": 0.0, "optB86b-vdW": 0.0}, "those distances in the perfect crystal, Å": {"C": [2.01, 2.01, 2.01]}, "guest's distance from the site, Å": 0.0, "largest move of a host atom, Å": 0.02, "strain energy of the fixed cell, eV": 0.0, "atoms around the guest (x y z from it, Å)": "C 1.44 0.83 -1.12; C -1.44 0.83 -1.12; C 0.00 -1.67 -1.12; Al 0.00 1.65 2.15; Al -1.42 -0.82 2.15; Al 1.43 -0.82 2.15; V 0.00 1.66 -2.24; V 1.44 -0.83 -2.24; V -1.44 -0.83 -2.24; V 1.44 2.50 0.00; V 2.88 0.00 0.00; V -1.44 2.50 0.00; V 1.44 -2.50 0.00; V -2.88 0.00 0.00; V -1.44 -2.50 0.00"}}, "on the Al site": {"solution energy, eV": {"against pure Al": {"r²SCAN": 1.45, "PBEsol": 1.62, "RPBE": 1.38, "optB86b-vdW": 1.56}}, "agreement": "r²SCAN, PBEsol, RPBE and optB86b-vdW put it from 1.38 to 1.62 eV, a spread of 17% of r²SCAN's value.", "in r²SCAN": {"guest's nearest atoms' distances, Å": {"V": [2.74, 2.74, 2.74, 2.74, 2.74, 2.74], "Al": [2.83, 2.83, 2.84, 2.84, 2.84, 2.84]}, "guest's moment, μB": 2.9, "relaxation volume, Å³": 1.3, "guest's moment in the other methods, μB": {"PBEsol": 1.51, "RPBE": 2.3, "optB86b-vdW": 1.73}, "those distances in the perfect crystal, Å": {"V": [2.72, 2.72, 2.72, 2.72, 2.72, 2.72], "Al": [2.89, 2.89, 2.89, 2.89, 2.89, 2.89]}, "guest's distance from the site, Å": 0.01, "largest move of a host atom, Å": 0.05, "strain energy of the fixed cell, eV": 0.0, "atoms around the guest (x y z from it, Å)": "V 1.43 0.83 2.18; V 1.43 0.83 -2.18; V -0.01 -1.67 2.18; V -0.01 -1.66 -2.18; V -1.45 0.83 2.17; V -1.45 0.83 -2.18; Al 2.83 0.00 0.00; Al 1.41 2.45 0.00; Al 1.41 -2.46 0.00; Al -1.42 -2.46 0.00; Al -1.43 2.46 0.00; Al -2.84 0.00 0.00"}}, "added, as an interstitial": {"solution energy, eV": {"r²SCAN": 4.2, "PBEsol": 4.06, "RPBE": 3.84, "optB86b-vdW": 3.85}, "agreement": "r²SCAN, PBEsol, RPBE and optB86b-vdW put it from 3.84 to 4.20 eV, a spread of 9% of r²SCAN's value.", "in r²SCAN": {"form": "The guest lies off the sites, 0.9 Å from the nearest. Empty or shared site: Al (0.9 Å from the guest). An atom of Al lies off the sites, 2.19 Å from the guest.", "guest's nearest atoms' distances, Å": {"Al": [2.19, 2.29, 2.5, 2.65], "V": [2.46, 2.46, 2.73, 2.73]}, "guest's moment, μB": 1.33, "relaxation volume, Å³": 13.8, "guest's moment in the other methods, μB": {"PBEsol": 0.0, "RPBE": 0.44, "optB86b-vdW": 0.0}, "atoms around the guest (x y z from it, Å)": "Al 1.44 -1.65 0.00; Al -1.37 1.83 0.00; V -1.19 0.00 2.15; V -1.20 0.00 -2.15; Al 1.82 1.72 0.00; Al -2.52 -0.82 0.00; V 1.72 -0.02 2.12; V 1.72 -0.02 -2.12; V 0.26 2.44 2.12; V 0.26 2.44 -2.12; V 0.27 -2.54 -2.14; V 0.27 -2.54 2.14; C 0.27 0.80 3.28; C 0.27 0.80 -3.28", "strain energy of the fixed cell, eV": 0.07}}}, "run_times": ["r²SCAN relaxation of the perfect supercell, in our DFT code (128 atoms): 65 s on 16 vCPUs (AMD EPYC).", "r²SCAN single points at the full cutoff, on the fine mesh with a search for lower electronic states, and on the coarse mesh, in our DFT code (128 atoms): 933 s on 32 vCPUs (AMD EPYC).", "single points in PBEsol, RPBE, optB86b-vdW, in our DFT code (128 atoms): 156 s on 8 vCPUs (AMD EPYC).", "relaxations of a reference crystal or molecule in each functional, in our DFT code, 10 runs (1 to 8 atoms): 5 to 65 s each on 8 vCPUs (AMD EPYC, Intel Xeon).", "a search for single sites' forms with the learned potential PET-OMat-S 1.0, which only proposes structures, 2 runs (128 atoms): 48 to 61 s each on 4 vCPUs (Intel Xeon).", "r²SCAN relaxations of one site, in our DFT code, 2 runs (128 atoms): 343 to 496 s each on 8 vCPUs (AMD EPYC 9755).", "r²SCAN single points at the full cutoff, on the fine mesh with a search for lower electronic states, and on the coarse mesh, in our DFT code, 5 runs (128 to 129 atoms): 39 to 44 s each on one H100.", "single points in PBEsol, RPBE, optB86b-vdW, in our DFT code, 3 runs (128 to 129 atoms): 34 to 85 s each on one H100.", "a search for forms and paths with the learned potential PET-OMat-S 1.0, which only proposes structures (129 atoms): 2,721 s on 8 vCPUs (AMD EPYC).", "a stretch of the search for the lowest path, which is many r²SCAN relaxations and elastic bands, in our DFT code (129 atoms): 1,105 s on one H100."]}